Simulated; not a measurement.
{"reaction": "Ta(CH3)F4 + Al(CH3)3 → Ta(CH3)2F3 + Al(CH3)2F", "what": "Exchange of ligands in the gas: F on Ta changes places with CH3 on the Al of Al(CH3)3.", "about": "One reaction of two uncharged molecules in the gas. The first is a precursor for atomic layer or chemical vapour deposition, a fragment of one or the product of its earlier exchanges, and the other a co-reactant, etchant, by-product or radical that it may meet. Such reactions run where doses overlap, and are only analogues of those on a surface. The reaction was listed by rule, so the same pair may react faster in another way, and its molecules may never have been made. Each is taken as a monomer, though some, such as BH3 and many of Al's, dimerise. Formulas show which atoms are joined, and no multiple bonds.", "method": {"program": "PySCF 2.15.1, in Gaussian basis sets with density fitting. Elements beyond Kr have scalar-relativistic core potentials, and lighter ones no relativity.", "search": "The learned potential OrbMol-v2 searched each molecule's shapes, conformers and spins. It sought the path from random guesses with the bonds half made, and by drawing the free molecules together, and followed each saddle down on both sides. Isomers of one complex are taken to interconvert freely.", "structures": "The lowest few forms of each molecule and the lowest path's saddles were relaxed in ωB97X-D3(BJ), in def2-TZVP with def2-SVP on C and H. So were that path's intermediates, and the reactants' complex and the deepest one where the potential binds them by over 34 kJ/mol, in one whole spin. That functional also gave the harmonic vibrations (by finite differences), the dipoles, the Mayer bond orders and the Hirshfeld charges, whose free atoms are spherical, spin-restricted Hartree–Fock ones.", "energies": "Single points on those structures in def2-TZVPD, with no counterpoise correction. ωB97M-V is the main method, and each molecule has the spin that is lowest in it. Open shells are unrestricted, and so is a singlet saddle, pair's complex or molecule with a partly filled d shell, where ωB97X-D3(BJ) finds that lower. Those states were tested for stability only in that functional, from which the others start. The d⁰ molecules of Cr, Ru and Os were tested too, unless a doubt says otherwise, but are taken as open shells only where all four functionals prefer that by 8 kJ/mol or more, since exact exchange favours it. Other singlet molecules are restricted and untested. r²SCAN has no exact exchange, and usually puts barriers too low. Spin–orbit coupling is left out, but for the levels of free O, OH and halogen atoms, which are from separate first-order PBE0 runs in our DFT code.", "CCSD(T)": "On restricted Hartree–Fock orbitals with a frozen core, in def2-TZVPP, plus MP2's change on going to def2-QZVPP. It isn't extrapolated to a complete basis. Transition metals' outer s and p shells, and the d shells of Ga to Br and In to I, are correlated in these valence bases with no counterpoise correction, which overbinds their saddles and complexes (by up to 26 kJ/mol, or 39%, in a few tests in MP2).", "thermal_terms": "Ideal gases at 1 bar, of rigid rotors with unscaled harmonic vibrations, each in one conformer. The entropy of modes under about 100 cm⁻¹ is damped by Grimme's formula. All the methods share these terms.", "rates": "Transition-state theory from the free reactants over each saddle, with Eckart's tunnelling. That is in series with their meeting, as hard spheres 5 Å across, and with the products' parting, by detailed balance with such a meeting (or for a single product, with its falling apart at kT/h). They're forward rates, in the limit of high pressure, with any complex in a steady state. An error of 10 kJ/mol changes one eightfold at 300 °C. The shared entropies' error can be tenfold too, and isn't in the spread."}, "known_errors": ["Against measurements on small molecules, ωB97M-V missed three of our five marks. Its reaction enthalpies are off by 7 kJ/mol on average (8%) in 27 cases with no transition metal, which passed, and by 20 (24%) in 14 with one, which missed. Its 16 rates of abstraction are off threefold on average, which passed. Its 12 other rates are off twentyfold, and their changes between like cases by 106%, which missed. The worst are its only two of transition metals: Ti(NMe2)4 with NH3 is ten million times too slow, for no known reason, and Fe(CO)4 with H2, which changes spin, 20,000 times too fast. Its 20 activation energies are off by 7 kJ/mol (42%), which missed. In that order CCSD(T), which lacks that Ti case, is off by 6%, 16%, elevenfold, eightfold and 21%. Four more cases have no calculated rate. Nearly all the rates are of silanes and germanes, and none is of Mo, W, Ru, Rh or Ir, nor of an exchange between centres, a silylation, an addition to an oxo or a transfer of O.", "In 47 random cases with a rate, most of them small, a separate search from other random starts gave one over ten times higher in 1 (2%), by 300,000 times, and over ten times lower in 2.", "DFT refines only the potential's lowest saddle for a stage, unless that fails. "], "molecules": {"Ta(CH3)F4": {"spin": "singlet", "reacting_bonds": ["Ta–F 1.88 Å, order 1.02"], "charges_e": ["Ta +0.94"], "dipole_D": 1.78, "symmetry_number": 2}, "Al(CH3)3": {"spin": "singlet", "reacting_bonds": ["Al–C 1.96 Å, order 1.05"], "dipole_D": 0.01, "symmetry_number": 6}, "Ta(CH3)2F3": {"spin": "singlet", "reacting_bonds": ["Ta–C 2.14 Å, order 1.09"], "charges_e": ["Ta +0.86"], "dipole_D": 1.72, "symmetry_number": 2}, "Al(CH3)2F": {"spin": "singlet", "reacting_bonds": ["Al–F 1.67 Å, order 1.06"], "charges_e": ["Al +0.65"], "dipole_D": 1.97, "symmetry_number": 2}}, "reaction_enthalpy_at_298_K_kJ_mol": {"ωB97M-V": -20.0, "PW6B95-D3(BJ)": -22.5, "PBE0-D3(BJ)": -19.9, "r²SCAN-D4": -17.6, "CCSD(T)": -24.1, "range": "6.5 kJ/mol, 31% of their mean size", "signs": "agree"}, "of_which_zero_point_kJ_mol": 1.3, "reaction_entropy_at_298_K_J_mol_K": 5.9, "ωB97M-V_reaction_free_energy_at_1_bar_kJ_mol": {"100 °C": -22.5, "200 °C": -23.4, "300 °C": -24.4, "400 °C": -25.4}, "paths": [{"whole_spin": "singlet", "tries": 64, "path": "The lowest found. A lower one may exist.", "stages": [{"no_barrier": "On the potential the free reactants can fall together into an intermediate with both the old and the new bonds with no barrier. ωB97X-D3(BJ) single points at 18 places on that approach, from +2 to -110 kJ/mol over those molecules in their lowest spins, show none over 4 kJ/mol, though one between two of them wouldn't show, and that functional and basis tend to bind more than ωB97M-V does."}, {"no_barrier": "On the potential the free products can fall together into an intermediate with both the old and the new bonds with no barrier. ωB97X-D3(BJ) single points at 18 places on that approach, from +2 to -80 kJ/mol over those molecules in their lowest spins, show none over 4 kJ/mol, though one between two of them wouldn't show, and that functional and basis tend to bind more than ωB97M-V does."}], "lowest_complexes_found": [{"what": "the products' complex", "enthalpy_over_the_free_reactants_at_298_K_kJ_mol": {"ωB97M-V": -124.2, "PW6B95-D3(BJ)": -124.3, "PBE0-D3(BJ)": -113.6, "r²SCAN-D4": -121.5, "range": "10.7 kJ/mol, 9% of their mean size", "signs": "agree"}, "entropy_at_298_K_J_mol_K": -183.6, "parting": ["Ta–F 2.20 Å, order 0.36", "Al–C 3.70 Å, order 0.00"], "forming": ["Ta–C 2.15 Å, order 1.14", "Al–F 1.79 Å, order 0.63"], "other_bonds_between_the_two": ["F–Al 1.85 Å, order 0.51"], "charge_on_the_first_reactants_atoms_e": -0.02}, {"what": "an intermediate with both the old and the new bonds", "enthalpy_over_the_free_reactants_at_298_K_kJ_mol": {"ωB97M-V": -86.6, "PW6B95-D3(BJ)": -86.5, "PBE0-D3(BJ)": -81.2, "r²SCAN-D4": -87.9, "range": "6.7 kJ/mol, 8% of their mean size", "signs": "agree"}, "entropy_at_298_K_J_mol_K": -181.2, "parting": ["Ta–F 2.10 Å, order 0.45", "Al–C 2.13 Å, order 0.56"], "forming": ["Ta–C 2.38 Å, order 0.58", "Al–F 1.81 Å, order 0.56"], "charge_on_the_first_reactants_atoms_e": -0.05}, {"what": "the reactants' complex", "enthalpy_over_the_free_reactants_at_298_K_kJ_mol": {"ωB97M-V": -43.4, "PW6B95-D3(BJ)": -44.5, "PBE0-D3(BJ)": -40.1, "r²SCAN-D4": -43.1, "range": "4.4 kJ/mol, 10% of their mean size", "signs": "agree"}, "entropy_at_298_K_J_mol_K": -162.9, "parting": ["Ta–F 1.95 Å, order 0.74", "Al–C 1.98 Å, order 1.02"], "forming": ["Ta–C 3.74 Å, order 0.04", "Al–F 2.04 Å, order 0.26"], "charge_on_the_first_reactants_atoms_e": 0.24}]}], "rates": {"no_saddle": "The methods enter only by the reaction's free energy, so their agreement says nothing of the rate's error.", "°C": [100, 200, 300, 400], "log10_rate_constant_cm3_per_molecule_and_s": {"hard spheres": [-9.5, -9.5, -9.4, -9.4]}, "ωB97M-V_log10_chance_per_collision": [0.0, 0.0, 0.0, 0.0], "ωB97M-V_limited_at_300_°C_by": "the reactants' meeting, so this is only a ceiling, and the need to line up can make the real rate far lower"}, "run_times": ["search over shapes, conformers and spins, with the learned potential OrbMol-v2, 4 runs (9 to 13 atoms): 19 to 38 s each on 4 vCPUs (AMD EPYC).", "ωB97X-D3(BJ) relaxations and vibrations, and single points in four functionals, in PySCF, 2 runs (9 to 12 atoms): 332 to 338 s each on 8 vCPUs (AMD EPYC).", "ωB97X-D3(BJ) relaxations and vibrations, and single points in four functionals, in PySCF, 2 runs (10 to 13 atoms): 127 to 320 s each on 4 vCPUs (AMD EPYC).", "search for a reaction's path, with the learned potential OrbMol-v2 (22 atoms): 746 s on 16 vCPUs (AMD EPYC).", "ωB97X-D3(BJ) single points along a path, in PySCF, 2 runs (22 atoms): 330 to 346 s each on 16 vCPUs (AMD EPYC).", "ωB97X-D3(BJ) relaxation of a complex, its vibrations, and single points in four functionals, in PySCF, 3 runs (22 atoms): 1,530 to 9,454 s each on 16 vCPUs (AMD EPYC, Intel Xeon).", "CCSD(T) in a triple-zeta basis, and MP2 in that and a quadruple-zeta one, in PySCF, 2 runs (9 to 12 atoms): 697 to 1,701 s each on 16 vCPUs (AMD EPYC).", "CCSD(T) in a triple-zeta basis, and MP2 in that and a quadruple-zeta one, in PySCF, 2 runs (10 to 13 atoms): 176 to 398 s each on 8 vCPUs (AMD EPYC)."]}